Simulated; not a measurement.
{"formula": "Ta3P6TeO24", "space_group": "R3", "property": "phonon spectrum", "method": {"name": "harmonic phonons by finite displacements in r²SCAN", "program": "The DFT code for the forces and phonopy 4.13 for the dynamical matrices, with our own scripts for the force constants, their interpolation and the sums", "known_error": "In our tests of r²SCAN on magnetic insulators, mostly with a U, the highest optical frequency at Γ, without any longitudinal shift, was typically 1% from the measured one and at worst 35% (17 crystals), and the entropy, which lacks the spins' part, up to 22% too low (4). Those tests had phonopy's usual interpolation, and not this one, which hasn't been tested against measurement. It's least sure for the softest sound waves, which it can make too stiff or too soft, and so for the displacements, above all in layers, chains or molecules."}, "notes": ["The force constants are from frozen waves at 4 distinct wavevectors, on a superlattice that is at least 17 Å across.", "The k-mesh stands for a supercell 43 Å across, and not the 48 or more that we aim at in a metal, to keep within our limits on one calculation's memory and time. The softest waves were calculated again with more k-points.", "The sums over the modes are given whether or not the crystal survives to each temperature, and leave out anharmonicity, thermal expansion and the spins' part.", "An instability between the calculated wavevectors could be missed, as could a weak one to a uniform strain.", "The Debye temperature is that of a Debye spectrum with the same mean frequency, and can lie far from the usual one, which rests on the sound waves.", "Wavevectors q are in the reciprocal axes of the conventional cell.", "The values leave out spin–orbit coupling.", "The remaining notes are on the crystal's structure and ground state.", "The magnetic orders were compared without spin–orbit coupling, which is strong on Ta, and can change which is lowest.", "r²SCAN can choose the wrong magnetic order, or give one to a crystal that really has none."], "caution": "Some of these results are doubtful; see the notes after them.", "values": {"has_imaginary_modes": false, "highest_frequency_cm-1": 1205, "optical_frequencies_at_gamma_cm-1": [60, 60, 68, 84, 84, 102, 105, 105, 113, 122, 122, 127, 135, 135, 140, 140, 153, 164, 171, 171, 176, 187, 187, 196, 204, 204, 216, 220, 220, 225, 232, 264, 264, 270, 271, 271, 284, 284, 297, 297, 297, 317, 327, 327, 338, 369, 369, 396, 396, 407, 410, 410, 415, 421, 426, 426, 430, 538, 538, 543, 555, 557, 557, 566, 566, 578, 578, 580, 584, 615, 615, 622, 642, 642, 649, 941, 941, 955, 955, 959, 959, 967, 972, 980, 980, 1011, 1020, 1021, 1021, 1059, 1059, 1061, 1067, 1067, 1073, 1073, 1095, 1102, 1205], "frequencies_at_zone_boundary_cm-1": {"q = (0, 1/2, 1)": [30, 42, 53, 60, 64, 73, 77, 79, 86, 88, 91, 104, 109, 112, 122, 126, 133, 138, 144, 160, 164, 167, 180, 187, 189, 193, 201, 204, 211, 219, 231, 235, 237, 246, 250, 260, 263, 272, 278, 282, 294, 301, 306, 310, 315, 320, 328, 336, 374, 377, 382, 393, 400, 405, 412, 416, 421, 423, 426, 429, 540, 545, 549, 551, 558, 562, 564, 567, 571, 576, 581, 582, 621, 621, 629, 635, 639, 648, 941, 946, 955, 956, 959, 969, 971, 972, 981, 990, 1011, 1021, 1026, 1027, 1049, 1062, 1067, 1067, 1069, 1071, 1077, 1090, 1095, 1195], "q = (1/2, 0, 1/2)": [39, 46, 57, 61, 66, 70, 76, 78, 90, 93, 97, 111, 112, 115, 120, 134, 136, 145, 150, 159, 163, 165, 175, 178, 188, 193, 204, 206, 212, 219, 226, 230, 235, 244, 250, 252, 255, 267, 277, 282, 288, 295, 305, 312, 316, 324, 328, 339, 375, 376, 389, 391, 398, 405, 411, 415, 421, 423, 428, 433, 539, 540, 548, 550, 560, 564, 568, 569, 573, 573, 581, 584, 620, 622, 624, 637, 640, 648, 934, 940, 955, 956, 959, 967, 973, 977, 981, 993, 1004, 1020, 1026, 1036, 1054, 1057, 1061, 1066, 1069, 1072, 1075, 1088, 1097, 1196], "q = (0, 0, 3/2)": [44, 44, 59, 65, 69, 69, 79, 79, 90, 94, 94, 111, 111, 116, 119, 130, 130, 145, 147, 147, 167, 170, 184, 184, 194, 194, 201, 208, 208, 213, 234, 234, 242, 245, 245, 261, 264, 264, 274, 282, 282, 299, 303, 303, 315, 324, 324, 347, 377, 377, 388, 388, 408, 411, 411, 413, 421, 421, 423, 423, 546, 546, 548, 553, 553, 553, 571, 571, 574, 574, 578, 583, 624, 624, 628, 634, 634, 649, 938, 938, 958, 958, 962, 962, 967, 979, 979, 987, 1007, 1018, 1018, 1028, 1060, 1060, 1067, 1067, 1074, 1074, 1075, 1094, 1106, 1196]}, "dispersion_cm-1": {"(ζ, 0, 0)": {"ζ = 0": [0, 0, 0, 60, 60, 68, 84, 84, 102, 105, 105, 113, 122, 122, 127, 135, 135, 140, 140, 153, 164, 171, 171, 176, "…", 1067, 1067, 1073, 1073, 1095, 1102, 1205], "ζ = 3/4*": [34, 47, 51, 61, 62, 73, 78, 83, 86, 96, 101, 104, 112, 119, 124, "…", 1072, 1076, 1092, 1099, 1195], "ζ = 3/2": [30, 42, 53, 60, 64, 73, 77, 79, 86, 88, 91, 104, 109, 112, 122, "…", 1071, 1077, 1090, 1095, 1195]}, "(ζ, ζ, 0)": {"ζ = 0": [0, 0, 0, 60, 60, 68, 84, 84, 102, 105, 105, 113, 122, 122, 127, 135, 135, 140, 140, 153, 164, 171, 171, 176, "…", 1067, 1067, 1073, 1073, 1095, 1102, 1205], "ζ = 1/3*": [37, 48, 57, 61, 67, 69, 76, 81, 84, 91, 93, 105, 109, 116, 120, "…", 1071, 1075, 1090, 1096, 1194], "ζ = 1/2": [30, 42, 53, 60, 64, 73, 77, 79, 86, 88, 91, 104, 109, 112, 122, "…", 1071, 1077, 1090, 1095, 1195]}, "(0, 0, ζ)": {"ζ = 0": [0, 0, 0, 60, 60, 68, 84, 84, 102, 105, 105, 113, 122, 122, 127, 135, 135, 140, 140, 153, 164, 171, 171, 176, "…", 1067, 1067, 1073, 1073, 1095, 1102, 1205], "ζ = 3/4*": [27, 33, 40, 59, 63, 67, 75, 93, 97, 100, 110, 111, 115, 117, 121, "…", 1073, 1074, 1095, 1103, 1200], "ζ = 3/2": [44, 44, 59, 65, 69, 69, 79, 79, 90, 94, 94, 111, 111, 116, 119, 130, 130, 145, 147, 147, 167, 170, "…", 1074, 1074, 1075, 1094, 1106, 1196]}}, "density_of_states": {"bin_width_cm-1": 100, "percent_of_modes": [10, 15, 16, 10, 7, 12, 6, 0, 0, 10, 13, 1, 0]}, "mean_frequency_cm-1": 479, "mean_frequency_by_element_cm-1": {"Ta": 179, "P": 642, "Te": 157, "O": 489}, "debye_temperature_of_the_mean_frequency_K": 919, "widest_gap_cm-1": 285, "branch_groups": [{"branches": 48, "range_cm-1": [0, 347], "kinetic_energy_percent": {"O": 67, "Ta": 18}}, {"branches": 12, "range_cm-1": [367, 433], "kinetic_energy_percent": {"O": 95}}, {"branches": 12, "range_cm-1": [537, 585], "kinetic_energy_percent": {"O": 61, "P": 37}}, {"branches": 5, "range_cm-1": [615, 642], "kinetic_energy_percent": {"O": 61, "P": 37}}, {"branches": 1, "range_cm-1": [648, 649], "kinetic_energy_percent": {"O": 63, "P": 34}}, {"branches": 2, "range_cm-1": [934, 948], "kinetic_energy_percent": {"O": 61, "P": 39}}, {"branches": 8, "range_cm-1": [954, 993], "kinetic_energy_percent": {"O": 64, "P": 36}}, {"branches": 4, "range_cm-1": [1004, 1036], "kinetic_energy_percent": {"O": 65, "P": 35}}, {"branches": 7, "range_cm-1": [1047, 1077], "kinetic_energy_percent": {"O": 84, "P": 16}}, {"branches": 2, "range_cm-1": [1088, 1106], "kinetic_energy_percent": {"O": 87, "P": 12}}, {"branches": 1, "range_cm-1": [1193, 1205], "kinetic_energy_percent": {"O": 63, "P": 37}}], "zero_point_energy_meV_per_atom": 89.0, "vibrational_free_energy_meV_per_atom": {"50 K": 89, "100 K": 87, "200 K": 78, "298 K": 63, "600 K": -16, "1000 K": -172}, "vibrational_entropy_J_per_K_mol_atoms": {"50 K": 1.8, "100 K": 5.2, "200 K": 12.1, "298 K": 18.0, "600 K": 31.4, "1000 K": 43.0}, "isochoric_heat_capacity_J_per_K_mol_atoms": {"50 K": 3.2, "100 K": 7.2, "200 K": 12.9, "298 K": 16.4, "600 K": 21.6, "1000 K": 23.6}, "isochoric_specific_heat_at_298_K_J_per_g_K": 0.45, "mean_on_site_force_constant_N_per_m": {"Ta": 538, "P": 950, "Te": 280, "O": 333}, "rms_displacement_along_one_axis_at_298_K_Å": {"Ta": 0.076, "P": 0.085, "Te": 0.085, "O": 0.128}, "rms_displacement_along_one_axis_at_0_K_Å": {"Ta": 0.029, "P": 0.041, "Te": 0.035, "O": 0.065}, "rms_displacement_by_axis_at_298_K_Å": {"Ta": {"c": 0.074, "perpendicular to c": 0.077}, "P": {"c": 0.086, "perpendicular to c": 0.085}, "Te": {"c": 0.085, "perpendicular to c": 0.085}, "O": {"c": 0.131, "perpendicular to c": 0.127}}}, "structure": {"cell": {"a": 8.737, "c": 22.33}, "sites": [["Ta", "3a", 0, 0, 0], ["Ta", "3a", 0, 0, 0.2149], ["Ta", "3a", 0, 0, 0.4973], ["P", "9b", -0.0028, 0.7161, 0.6065], ["P", "9b", 0.0158, 0.2831, 0.1053], ["Te", "3a", 0, 0, 0.7129], ["O", "9b", 0.0199, 0.1893, 0.163], ["O", "9b", 0.0134, 0.8234, 0.5499], ["O", "9b", 0.0723, 0.2157, 0.0514], ["O", "9b", 0.0759, 0.2419, 0.7649], ["O", "9b", 0.1459, 0.6701, 0.9298], ["O", "9b", 0.156, 0.4799, 0.114], ["O", "9b", 0.1863, 0.7382, 0.3249], ["O", "9b", 0.1747, 0.7301, 0.6192]], "relaxed_in": "r²SCAN", "starting_structure": "a guess, made by putting other elements into another crystal's structure, and relaxing or resizing it with learned potentials"}, "ground_state": {"method": "r²SCAN", "program": "dft", "energy_above_hull_meV_per_atom": 23, "magnetic_order": "ferromagnetic"}, "notes_on_the_results": {"notes": ["Those differ slightly, which adds to the error of any difference between the runs, and can by itself fail a check.", "For the interpolation, each force constant is shared among its pair's periodic images, with weights that fall as the seventh power of their distance, and the shares are then adjusted to meet Born and Huang's conditions of rotational invariance and zero stress. That leaves the modes at the superlattice's own wavevectors as they were calculated.", "With so small a gap the electrons are smeared by 0.15 eV, as a metal's are, which can put some of them across it.", "The band gap in r²SCAN is too small for Born charges, so the LO–TO splitting is left out near Γ, and the top of each band of modes may be too low. So may the highest frequency, and any gap between the bands may be too wide or not be real.", "The zone's boundary is listed only where a wave doubles the cell. The softest mode there has 49% of its kinetic energy on O, 37% on Ta and 11% on P, and moves the atoms mostly perpendicular to c. O moves furthest.", "The forces are those of its calculated ferromagnetic order at 0 K.", "The dispersion's lines are in the reciprocal axes of the conventional cell, and run from Γ up to the wave that doubles the primitive cell. A point with * is interpolated, which is least sure for the lowest branches, and can make a real mode imaginary, or an imaginary one real. Without the LO–TO splitting, its longitudinal modes may be too low at ζ = 0, and any interpolated point is less sure. Only the lowest and the highest modes are listed, and … stands for the rest.", "The remaining notes are on the crystal's structure and ground state.", "Without a U, the gap in r²SCAN of a compound with moments on an open d shell can be several times too narrow."]}, "run_times": {"this_property": ["r²SCAN single point, 309 runs (spin-polarised): from 52 s (34 atoms, 128 k-points) to 7.2 min (68 atoms, 144 k-points) on 16 vCPUs, summing to 17 h.", "r²SCAN single point, 102 runs (68 atoms, 144 k-points, spin-polarised): 3.3 to 6.3 min each on 32 vCPUs (AMD EPYC), summing to 7.8 h.", "r²SCAN single point, 135 runs (68 atoms, 144 k-points, spin-polarised): 45 to 81 min each on 16 vCPUs, summing to 137 h.", "phonopy, phonon spectrum and thermal properties from given force constants (34 atoms): 5 s on 4 vCPUs (Intel Xeon).", "phonopy, phonon spectrum and thermal properties from given force constants (34 atoms): 25 s on 1 vCPU (Intel Xeon).", "phonopy, phonon density of states from given force constants (34 atoms): 9 s on 1 vCPU (Intel Xeon).", "phonopy, phonon dispersion from given force constants (34 atoms): 1 s on 1 vCPU (Intel Xeon).", "Together these used 2717 vCPU-hours."]}}